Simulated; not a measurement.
{"material": "P6₃mc GaN(10-10) on P3₂21 SiO₂(10-10)", "family": "junctions of semiconductors and insulators", "design": {"substrate": "SiO2", "film": "GaN", "fit": 1}, "method": "One abrupt interface between two stoichiometric slabs in vacuum, at 0 K, with the film strained to the substrate. Indices are on the axes of each space group's standard setting. Each crystal was relaxed beforehand in r²SCAN+rVV10 in VASP. The learned potential PET-MAD ranked its faces and endings, and with D3 chose the arrangement, and but for magnetic metals and some other magnets set the film's thinning and inner displacements and each slab's far face, which DFT holds as they are. r²SCAN+rVV10 in our DFT code (PAW, 480 eV, dipole correction) relaxed up to 6 Å on each side of the interface, and the same atoms of each slab alone, for up to three pairs of endings. The values are those of the pair with the highest work of separation less the cost of its two cuts, which is the potential's less what the bare slabs gain in DFT. That pair's bare substrate is then looked up in a table, made once beforehand, of the slabs that this library's calculations relaxed for the same cut of that face. The lowest in the same cell and on the same k-mesh is taken, unless one on another mesh, or in a smaller cell that tiles this one, is clearly lower. Any with more paired anions is passed over. The table's slab is run as it stands, in this cell and on this k-mesh, and here it's 0.68 J/m² lower than the search's own. So the work of separation, the substrate's bare levels and the dipole are that slab's. The bare film is the search's own, and may not be its lowest. The field that carries the joined cell's band edges to the interface is still fitted with the search's own slab. Band edges are those of the unstrained bulk crystals in HSE06, plus any spin–orbit shift, lined up by the atoms' potentials in each slab's middle, and followed to the interface along any field there. The spin–orbit shifts of GaN are from r²SCAN in VASP.", "check_against_measurements": {"summary": "The valence offsets were compared with published measurements on 103 pairs, whatever face was measured, and the conduction offsets on 40, many of them derived from measured gaps. They were 0.91 and 0.93 eV off (root mean square). Half of the valence offsets were within 0.38 eV, but 19 missed by over 1 eV, and the worst by 3.9 eV. Sorted afterwards, those with a face that is said to be made neutral by a partly filled plane, or with a warning of a field, did no better than predicting no change, and those with a gap of over 6 eV were about 1.2 eV off. The work and the dipole are unchecked. About a fifth of the library was added after this comparison: most of its magnets, ordered alloys and semimetals, every crystal of over 24 atoms, and those with Pr, Nd or a noble gas.", "properties": {"valence offset": {"bar": "missed, with a mean error in a change of 0.92 eV, against a bar of 0.35 and 1.76 for predicting no change", "least_change_taken_as_resolved": "0.95 eV"}, "conduction offset": {"bar": "missed, with a mean error in a change of 0.70 eV, against a bar of 0.35 and 1.42 for predicting no change", "least_change_taken_as_resolved": "0.95 eV"}}}, "warnings": ["Nothing tests how far the two crystals would react in time, or whether this interface could be grown. Other faces, endings or oxygen contents can give very different values."], "caution": "Some of these results are doubtful; see the notes after them.", "substrate": {"formula": "SiO2", "space_group": "P3_221", "lattice_lengths_A": [4.874, 4.874, 5.383], "face": "(10-10)", "cells_in_the_ending": 1, "outer_planes_before_relaxing": "O, SiO at 0.7 Å, SiO at 1.2 Å, O at 1.9 Å", "on_the_relaxed_bare_face": "each element's outermost atom lies at a depth of 0.0 Å for O and 0.6 Å for Si", "hse06_gap_eV": 7.86, "r2scan_rvv10_gap_without_spin_orbit_coupling_eV": 6.59, "spin_orbit_coupling_included": false, "bare_ionisation_energy_eV": 9.02, "bare_electron_affinity_eV": 1.15}, "film": {"formula": "GaN", "space_group": "P6_3mc", "lattice_lengths_A": [3.182, 3.182, 5.183], "face": "(10-10)", "cells_in_the_ending": 1, "outer_planes_before_relaxing": "GaN, GaN at 0.9 Å, GaN at 2.8 Å", "on_the_relaxed_bare_face": "each element's outermost atom lies at a depth of 0.0 Å for N and 0.2 Å for Ga", "note": "The lattice lengths are the unstrained crystal's, and the bare levels the strained film's.", "hse06_gap_eV": 3.2, "r2scan_rvv10_gap_without_spin_orbit_coupling_eV": 2.32, "spin_orbit_coupling_included": true, "bare_ionisation_energy_eV": 6.54, "bare_electron_affinity_eV": 3.34}, "fit": "3 cells of GaN(10-10) on 2 of SiO₂(10-10), with [0001] along [0001], in 52.5 Å² and 174 atoms; the film is strained by +3.9% and +2.1% in the plane and −1.6% along its normal", "values": {"valence_offset_eV": 1.84, "conduction_offset_eV": -2.82, "work_of_separation_J_per_m2": 2.16, "shortest_distance_across_A": 1.79, "interface_dipole_eV": -0.64, "alignment": "straddling (type I), with the lower conduction edge in GaN and the higher valence edge in GaN"}, "standard_errors": {}, "definitions": {"valence_offset_eV": "The film's valence edge less the substrate's.", "conduction_offset_eV": "The film's conduction edge less the substrate's.", "work_of_separation_J_per_m2": "The energy to part the interface into two relaxed slabs, with the film still strained.", "shortest_distance_across_A": "The shortest distance between an atom of the substrate and one of the film.", "interface_dipole_eV": "How far joining raises the film's levels against the substrate's, from where a common vacuum level puts them."}, "search": ["the learned potential PET-MAD, with D3's dispersion, relaxed 32 placings of 2 pairs of endings, and has a work of separation of 2.80 J/m² for this one, against its own bare slabs", "SiO₂ ends, before relaxing and in one cell of its face, in O, SiO at 0.7 Å, SiO at 1.2 Å, O at 1.9 Å", "GaN ends, before relaxing and in one cell of its face, in GaN, GaN at 0.9 Å, GaN at 2.8 Å"], "other_endings": ["with SiO₂ ending in O, Si at 0.6 Å, O at 1.1 Å, O at 1.7 Å, the search's own cells rank 0.39 J/m² behind in the same DFT, and that pair was taken no further"], "bonding": "shortest distance across 1.79 Å (N–Si, the film's atom first); contacts within 1.17 times their covalent radii and 0.7 Å of both atoms' shortest: N–Si 3.8 per nm² at 1.79–1.82 Å, Ga–O 3.8 per nm² at 1.80–1.82 Å", "structure": {"cell_A": [[0.0, 5.383, 0.0], [-9.748, 0.0, 0.0], [0.0, 0.0, 53.76]], "symbols": "O Si O O O Si Si O O O Si O O O Si Si O O O Si O O O Si Si O O O Si O O O Si Si O O O Si O O O Si Si O O O Si O O O Si Si O O O Si O O O Si Si O O O Si O O O Si Si O O O Si O O O Si Si O O O Si O O O Si Si O O Ga N Ga N Ga N Ga N Ga N Ga N Ga N Ga N Ga N Ga N Ga N Ga N Ga N Ga N Ga N Ga N Ga N Ga N Ga N Ga N Ga N Ga N Ga N Ga N Ga N Ga N Ga N Ga N Ga N Ga N Ga N Ga N Ga N Ga N Ga N Ga N Ga N Ga N Ga N Ga N Ga N Ga N", "substrate_atoms": 90, "positions_from_the_learned_potential_A": [[-0.4, 4.51, 7.21], [-4.91, 3.75, 8.46], [-0.74, 2.42, 9.0], [-3.8, 4.2, 9.55], [-2.75, 1.18, 10.14], [-1.28, 1.79, 10.39], [-3.71, 5.38, 10.67], [-0.32, 0.6, 10.9], [-1.31, 2.97, 11.49], [-3.18, 4.76, 12.05], [-2.26, 3.58, 12.65], [-3.2, 2.4, 13.22], [-1.33, 4.19, 13.82], [-0.35, 1.19, 14.39], [-3.74, 1.79, 14.61], [-1.31, 0.0, 14.91], [-2.78, 0.6, 15.14], [-3.77, 2.98, 15.71], [-0.76, 4.78, 16.3], [-4.7, 3.59, 16.87], [-0.76, 2.4, 17.44], [-3.77, 4.19, 18.04], [-2.78, 1.19, 18.61], [-1.31, 1.79, 18.83], [-3.74, 0.0, 19.13], [-0.35, 0.6, 19.36], [-1.33, 2.98, 19.93], [-3.2, 4.78, 20.53], [-2.26, 3.59, 21.09], [-3.2, 2.4, 21.66], [-1.33, 4.19, 22.26], [-0.35, 1.19, 22.83], [-3.74, 1.79, 23.05], [-1.3, 5.37, 23.37], [-2.78, 0.6, 23.57], [-3.76, 2.96, 24.2], [-0.8, 4.68, 24.75], [-4.86, 3.51, 25.24], [-0.93, 2.08, 25.63], [-4.31, 3.99, 26.69], [-2.4, 0.24, 27.15], [-1.23, 1.39, 27.09], [-3.88, 5.21, 27.66], [-9.54, 0.82, 27.63], [-1.75, 2.6, 27.98], [-5.28, 4.51, 7.21], [-0.03, 3.75, 8.46], [-5.61, 2.42, 9.0], [-8.67, 4.2, 9.55], [-7.62, 1.18, 10.14], [-6.15, 1.79, 10.39], [-8.59, 5.38, 10.67], [-5.19, 0.6, 10.9], [-6.19, 2.97, 11.49], [-8.05, 4.76, 12.05], [-7.13, 3.58, 12.65], [-8.07, 2.4, 13.22], [-6.2, 4.19, 13.82], [-5.22, 1.19, 14.39], [-8.62, 1.79, 14.61], [-6.18, 0.0, 14.91], [-7.66, 0.6, 15.14], [-8.64, 2.98, 15.71], [-5.64, 4.78, 16.3], [-9.57, 3.59, 16.87], [-5.64, 2.4, 17.44], [-8.64, 4.19, 18.04], [-7.66, 1.19, 18.61], [-6.18, 1.79, 18.83], [-8.62, 0.0, 19.13], [-5.22, 0.6, 19.36], [-6.2, 2.98, 19.93], [-8.07, 4.78, 20.53], [-7.14, 3.59, 21.09], [-8.07, 2.4, 21.66], [-6.2, 4.19, 22.26], [-5.22, 1.19, 22.83], [-8.62, 1.79, 23.05], [-6.19, 0.02, 23.32], [-7.67, 0.59, 23.55], [-8.67, 2.94, 24.21], [-5.59, 4.81, 24.68], [-9.74, 3.39, 25.34], [-5.89, 2.28, 25.49], [-9.02, 3.86, 26.72], [-7.09, 0.26, 26.76], [-6.23, 1.62, 26.92], [-8.37, 5.08, 27.58], [-4.78, 1.22, 27.63], [-6.96, 2.66, 27.85], [-9.3, 0.27, 46.34], [-9.3, 2.08, 46.55], [-7.68, 2.77, 45.83], [-7.68, 4.78, 45.79], [-7.68, 0.13, 43.88], [-7.68, 2.12, 43.91], [-6.05, 2.78, 43.05], [-6.05, 4.8, 43.06], [-9.3, 0.11, 41.22], [-9.3, 2.11, 41.21], [-7.68, 2.8, 40.33], [-7.68, 4.8, 40.34], [-7.68, 0.11, 38.5], [-7.68, 2.11, 38.49], [-6.05, 2.8, 37.61], [-6.05, 4.8, 37.62], [-9.3, 0.11, 35.79], [-9.3, 2.11, 35.78], [-7.68, 2.8, 34.9], [-7.68, 4.8, 34.91], [-7.65, 0.11, 33.07], [-7.66, 2.11, 33.07], [-6.05, 2.78, 32.2], [-6.05, 4.79, 32.07], [-9.35, 0.15, 30.39], [-9.26, 2.13, 30.36], [-7.67, 2.83, 29.52], [-7.82, 4.82, 29.3], [-2.8, 0.27, 46.34], [-2.8, 2.08, 46.55], [-1.18, 2.77, 45.83], [-1.18, 4.78, 45.79], [-1.18, 0.13, 43.88], [-1.18, 2.12, 43.91], [-9.3, 2.78, 43.05], [-9.3, 4.8, 43.06], [-2.8, 0.11, 41.22], [-2.8, 2.11, 41.21], [-1.18, 2.8, 40.33], [-1.18, 4.8, 40.34], [-1.18, 0.11, 38.5], [-1.18, 2.11, 38.49], [-9.3, 2.8, 37.61], [-9.3, 4.8, 37.62], [-2.8, 0.11, 35.79], [-2.8, 2.11, 35.78], [-1.18, 2.8, 34.9], [-1.18, 4.8, 34.91], [-1.17, 0.1, 33.08], [-1.17, 2.11, 33.06], [-9.28, 2.83, 32.2], [-9.25, 4.82, 32.24], [-2.74, 0.1, 30.45], [-2.85, 2.06, 30.46], [-1.2, 2.93, 29.66], [-1.18, 4.78, 29.81], [-6.05, 0.27, 46.34], [-6.05, 2.08, 46.55], [-4.43, 2.77, 45.83], [-4.43, 4.78, 45.79], [-4.43, 0.13, 43.88], [-4.43, 2.12, 43.91], [-2.8, 2.78, 43.05], [-2.8, 4.8, 43.06], [-6.05, 0.11, 41.22], [-6.05, 2.11, 41.21], [-4.43, 2.8, 40.33], [-4.43, 4.8, 40.34], [-4.43, 0.11, 38.5], [-4.43, 2.11, 38.49], [-2.8, 2.8, 37.61], [-2.8, 4.8, 37.62], [-6.05, 0.11, 35.79], [-6.05, 2.11, 35.78], [-4.43, 2.8, 34.9], [-4.43, 4.8, 34.91], [-4.46, 0.1, 33.08], [-4.45, 2.1, 33.09], [-2.82, 2.8, 32.26], [-2.85, 4.79, 32.28], [-6.07, 0.08, 30.19], [-6.02, 2.08, 30.36], [-4.39, 2.77, 29.61], [-4.3, 4.7, 29.32]], "relaxed_positions_A": [[-0.4, 4.51, 7.21], [-4.91, 3.75, 8.46], [-0.74, 2.42, 9.0], [-3.8, 4.2, 9.55], [-2.75, 1.18, 10.14], [-1.28, 1.79, 10.39], [-3.71, 5.38, 10.67], [-0.32, 0.6, 10.9], [-1.31, 2.97, 11.49], [-3.18, 4.76, 12.05], [-2.26, 3.58, 12.65], [-3.2, 2.4, 13.22], [-1.33, 4.19, 13.82], [-0.35, 1.19, 14.39], [-3.74, 1.79, 14.61], [-1.31, 0.0, 14.91], [-2.78, 0.6, 15.14], [-3.77, 2.98, 15.71], [-0.76, 4.78, 16.3], [-4.7, 3.59, 16.87], [-0.76, 2.4, 17.44], [-3.77, 4.19, 18.04], [-2.78, 1.19, 18.61], [-1.31, 1.79, 18.83], [-3.74, 0.0, 19.13], [-0.35, 0.6, 19.36], [-1.33, 2.98, 19.93], [-3.2, 4.78, 20.53], [-2.26, 3.59, 21.09], [-3.2, 2.4, 21.66], [-1.33, 4.19, 22.26], [-0.35, 1.19, 22.83], [-3.74, 1.79, 23.05], [-1.3, 5.37, 23.37], [-2.78, 0.6, 23.57], [-3.75, 2.96, 24.2], [-0.8, 4.68, 24.75], [-4.86, 3.51, 25.25], [-0.94, 2.09, 25.62], [-4.3, 3.98, 26.7], [-2.4, 0.24, 27.13], [-1.24, 1.4, 27.08], [-3.87, 5.21, 27.66], [-9.54, 0.83, 27.61], [-1.76, 2.6, 27.98], [-5.28, 4.51, 7.21], [-0.03, 3.75, 8.46], [-5.61, 2.42, 9.0], [-8.67, 4.2, 9.55], [-7.62, 1.18, 10.14], [-6.15, 1.79, 10.39], [-8.59, 5.38, 10.67], [-5.19, 0.6, 10.9], [-6.19, 2.97, 11.49], [-8.05, 4.76, 12.05], [-7.13, 3.58, 12.65], [-8.07, 2.4, 13.22], [-6.2, 4.19, 13.82], [-5.22, 1.19, 14.39], [-8.62, 1.79, 14.61], [-6.18, 0.0, 14.91], [-7.66, 0.6, 15.14], [-8.64, 2.98, 15.71], [-5.64, 4.78, 16.3], [-9.57, 3.59, 16.87], [-5.64, 2.4, 17.44], [-8.64, 4.19, 18.04], [-7.66, 1.19, 18.61], [-6.18, 1.79, 18.83], [-8.62, 0.0, 19.13], [-5.22, 0.6, 19.36], [-6.2, 2.98, 19.93], [-8.07, 4.78, 20.53], [-7.14, 3.59, 21.09], [-8.07, 2.4, 21.66], [-6.2, 4.19, 22.26], [-5.22, 1.19, 22.83], [-8.62, 1.79, 23.05], [-6.19, 0.02, 23.33], [-7.67, 0.59, 23.55], [-8.66, 2.94, 24.21], [-5.59, 4.81, 24.68], [-9.74, 3.4, 25.34], [-5.89, 2.28, 25.48], [-9.02, 3.85, 26.72], [-7.1, 0.25, 26.75], [-6.24, 1.61, 26.91], [-8.37, 5.08, 27.58], [-4.78, 1.21, 27.61], [-6.97, 2.65, 27.84], [-9.3, 0.27, 46.34], [-9.3, 2.08, 46.55], [-7.67, 2.77, 45.83], [-7.67, 4.78, 45.79], [-7.67, 0.13, 43.88], [-7.67, 2.12, 43.91], [-6.05, 2.78, 43.05], [-6.05, 4.8, 43.06], [-9.3, 0.11, 41.22], [-9.3, 2.11, 41.21], [-7.67, 2.8, 40.33], [-7.67, 4.8, 40.34], [-7.67, 0.11, 38.5], [-7.67, 2.11, 38.49], [-6.05, 2.8, 37.61], [-6.05, 4.8, 37.62], [-9.3, 0.11, 35.79], [-9.3, 2.11, 35.78], [-7.67, 2.8, 34.9], [-7.67, 4.8, 34.91], [-7.65, 0.11, 33.07], [-7.66, 2.11, 33.07], [-6.04, 2.78, 32.2], [-6.05, 4.79, 32.06], [-9.35, 0.16, 30.38], [-9.26, 2.14, 30.35], [-7.66, 2.83, 29.51], [-7.82, 4.82, 29.29], [-2.8, 0.27, 46.34], [-2.8, 2.08, 46.55], [-1.17, 2.77, 45.83], [-1.18, 4.78, 45.79], [-1.18, 0.13, 43.88], [-1.18, 2.12, 43.91], [-9.3, 2.78, 43.05], [-9.3, 4.8, 43.06], [-2.8, 0.11, 41.22], [-2.8, 2.11, 41.21], [-1.18, 2.8, 40.33], [-1.17, 4.8, 40.34], [-1.17, 0.11, 38.5], [-1.18, 2.11, 38.49], [-9.3, 2.8, 37.61], [-9.3, 4.8, 37.62], [-2.8, 0.11, 35.79], [-2.8, 2.11, 35.78], [-1.18, 2.8, 34.9], [-1.17, 4.8, 34.91], [-1.16, 0.1, 33.08], [-1.16, 2.11, 33.06], [-9.28, 2.83, 32.19], [-9.25, 4.82, 32.23], [-2.73, 0.1, 30.45], [-2.84, 2.06, 30.46], [-1.2, 2.93, 29.66], [-1.17, 4.78, 29.79], [-6.05, 0.27, 46.34], [-6.05, 2.08, 46.55], [-4.42, 2.77, 45.83], [-4.42, 4.78, 45.79], [-4.42, 0.13, 43.88], [-4.43, 2.12, 43.91], [-2.8, 2.78, 43.05], [-2.8, 4.8, 43.06], [-6.05, 0.11, 41.22], [-6.05, 2.11, 41.21], [-4.43, 2.8, 40.33], [-4.42, 4.8, 40.34], [-4.42, 0.11, 38.5], [-4.43, 2.11, 38.49], [-2.8, 2.8, 37.61], [-2.8, 4.8, 37.62], [-6.05, 0.11, 35.79], [-6.05, 2.11, 35.78], [-4.43, 2.8, 34.9], [-4.42, 4.8, 34.91], [-4.46, 0.1, 33.07], [-4.45, 2.1, 33.1], [-2.82, 2.8, 32.26], [-2.84, 4.79, 32.27], [-6.07, 0.09, 30.18], [-6.02, 2.08, 30.35], [-4.38, 2.77, 29.59], [-4.29, 4.71, 29.32]], "largest_force_eV_per_A": 0.06}, "notes_on_the_results": {"warnings": ["Alone, the slab of SiO₂ has rearranged, moving an atom of O by 2.5 Å. Its bare levels are that slab's, and the work is measured against it.", "The method joins the film to the table's slab again only where under 0.5 J/m² of work is left, so this joined cell is the search's own, and may not be the lowest. A lower one would have a higher work, and could have another line-up and dipole.", "The comparison with measurements had each search's own bare slabs and joined cell, so it doesn't test a work that is found this way."]}, "run_times": ["structure search with the learned potential PET-MAD and D3 (174 atoms): 694 s on 16 vCPUs (AMD EPYC).", "r²SCAN+rVV10 potentials and edges of a bulk crystal in our DFT code, 2 runs (4 to 9 atoms): 6 to 8 s each on 16 vCPUs (AMD EPYC, Intel Xeon).", "HSE06 band edges of a bulk crystal in our DFT code, 2 runs (4 to 9 atoms): 9 to 16 s each on 16 vCPUs (AMD EPYC, Intel Xeon).", "r²SCAN+rVV10 relaxation of a slab in our DFT code, 5 runs (84 to 174 atoms): 93 to 221 s each on 16 vCPUs (AMD EPYC).", "r²SCAN+rVV10 single point of a slab in our DFT code, 5 runs (84 to 174 atoms): 24 to 194 s each on 16 vCPUs (AMD EPYC, Intel Xeon).", "r²SCAN+rVV10 single point of the table's slab in our DFT code (90 atoms): 20 s on 16 vCPUs (AMD EPYC).", "HSE06 band edges of SiO₂, at listed points and over the zone, in our DFT code (9 atoms): 8 s on 16 vCPUs (AMD EPYC).", "HSE06 band edges of GaN, at listed points and over the zone, in our DFT code (4 atoms): 8 s on 16 vCPUs (AMD EPYC)."]}